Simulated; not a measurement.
{"material": "Amm2 La₄O₄Se₃(100) on Immm CsO(011)", "family": "junctions of semiconductors and insulators", "design": {"substrate": "CsO", "film": "La4O4Se3", "fit": 1}, "method": "One abrupt interface between two stoichiometric slabs in vacuum, at 0 K, with the film strained to the substrate. Indices are on the axes of each space group's standard setting. Each crystal was relaxed beforehand in r²SCAN+rVV10 in VASP. The learned potential PET-MAD ranked its faces and endings, and with D3 chose the arrangement, and but for magnetic metals and some other magnets set the film's thinning and inner displacements and each slab's far face, which DFT holds as they are. r²SCAN+rVV10 in our DFT code (PAW, 480 eV, dipole correction) relaxed up to 6 Å on each side of the interface, and the same atoms of each slab alone, for up to three pairs of endings. The values are those of the pair with the highest work of separation less the cost of its two cuts, which is the potential's less what the bare slabs gain in DFT. Band edges are those of the unstrained bulk crystals in HSE06, plus any spin–orbit shift from r²SCAN in VASP, lined up by the atoms' potentials in each slab's middle, and followed to the interface along any field there.", "check_against_measurements": {"summary": "The valence offsets were compared with published measurements on 103 pairs, whatever face was measured, and the conduction offsets on 40, many of them derived from measured gaps. They were 0.91 and 0.93 eV off (root mean square). Half of the valence offsets were within 0.38 eV, but 19 missed by over 1 eV, and the worst by 3.9 eV. Sorted afterwards, those with a face that is said to be made neutral by a partly filled plane, or with a warning of a field, did no better than predicting no change, and those with a gap of over 6 eV were about 1.2 eV off. The work and the dipole are unchecked. About a fifth of the library was added after this comparison: most of its magnets, ordered alloys and semimetals, every crystal of over 24 atoms, and those with Pr, Nd or a noble gas.", "properties": {"valence offset": {"bar": "missed, with a mean error in a change of 0.92 eV, against a bar of 0.35 and 1.76 for predicting no change", "least_change_taken_as_resolved": "0.95 eV"}, "conduction offset": {"bar": "missed, with a mean error in a change of 0.70 eV, against a bar of 0.35 and 1.42 for predicting no change", "least_change_taken_as_resolved": "0.95 eV"}}}, "known_limit": "Our DFT code often warns that a k-mesh, which is shifted off Γ, lacks the crystal's symmetry. For 107 bulk crystals with that warning, the HSE06 gaps were within 0.1 eV of VASP's. Its effect on the slabs is untested.", "warnings": ["Nothing tests how far the two crystals would react in time, or whether this interface could be grown. Other faces, endings or oxygen contents can give very different values."], "caution": "Some of these results are doubtful; see the notes after them.", "substrate": {"formula": "CsO", "space_group": "Immm", "lattice_lengths_A": [4.281, 6.384, 7.485], "face": "(011)", "cells_in_the_ending": 1, "outer_planes_before_relaxing": "Cs, O at 0.6 Å, O at 1.8 Å, Cs at 2.4 Å", "on_the_relaxed_bare_face": "each element's outermost atom lies at a depth of 0.0 Å for Cs and 0.7 Å for O", "hse06_gap_eV": 3.23, "r2scan_rvv10_gap_without_spin_orbit_coupling_eV": 2.08, "spin_orbit_coupling_included": true, "bare_ionisation_energy_eV": 2.46, "bare_electron_affinity_eV": -0.76}, "film": {"formula": "La4O4Se3", "space_group": "Amm2", "lattice_lengths_A": [8.534, 4.092, 13.157], "face": "(100)", "cells_in_the_ending": 2, "outer_planes_before_relaxing": "LaOSe, La₂O₂ at 2.0 Å", "on_the_relaxed_bare_face": "each element's outermost atom lies at a depth of 0.0 Å for Se, 0.2 Å for O and 0.3 Å for La", "note": "The lattice lengths are the unstrained crystal's, and the bare levels the strained film's.", "hse06_gap_eV": 2.23, "r2scan_rvv10_gap_without_spin_orbit_coupling_eV": 1.81, "spin_orbit_coupling_included": true, "bare_ionisation_energy_eV": 4.87, "bare_electron_affinity_eV": 2.64}, "fit": "4 cells of La₄O₄Se₃(100) on 5 of CsO(011), with [010] along [31-1], in 105.3 Å² and 212 atoms; the film is strained by +2.0% and −4.2% in the plane and +1.2% along its normal", "values": {"valence_offset_eV": -0.63, "conduction_offset_eV": -1.63, "work_of_separation_J_per_m2": 0.35, "shortest_distance_across_A": 2.22, "interface_dipole_eV": 1.78, "alignment": "staggered (type II), with the lower conduction edge in La₄O₄Se₃ and the higher valence edge in CsO"}, "standard_errors": {}, "definitions": {"valence_offset_eV": "The film's valence edge less the substrate's.", "conduction_offset_eV": "The film's conduction edge less the substrate's.", "work_of_separation_J_per_m2": "The energy to part the interface into two relaxed slabs, with the film still strained.", "shortest_distance_across_A": "The shortest distance between an atom of the substrate and one of the film.", "interface_dipole_eV": "How far joining raises the film's levels against the substrate's, from where a common vacuum level puts them."}, "search": ["the learned potential PET-MAD, with D3's dispersion, relaxed 32 placings, and has a work of separation of 0.42 J/m² for this one", "CsO ends, before relaxing and in one cell of its face, in Cs, O at 0.6 Å, O at 1.8 Å, Cs at 2.4 Å", "La₄O₄Se₃(100) is made neutral by a partly filled outer plane, and ends, before relaxing and in 2 cells of its face, in LaOSe, La₂O₂ at 2.0 Å"], "other_endings": [], "bonding": "shortest distance across 2.22 Å (La–O, the film's atom first); contacts within 1.17 times their covalent radii and 0.7 Å of both atoms' shortest: La–O 0.9 per nm² at 2.22 Å, O–Cs 1.9 per nm² at 3.30–3.35 Å, Se–Cs 3.8 per nm² at 3.43–4.01 Å, La–Cs 1.9 per nm² at 3.57–4.62 Å", "structure": {"cell_A": [[-6.421, -4.919, 0.0], [8.561, -9.837, 0.0], [0.0, 0.0, 60.48]], "symbols": "Cs O O Cs Cs O O Cs Cs O O Cs Cs O O Cs Cs O O Cs Cs O O Cs Cs O O Cs Cs O O Cs Cs O O Cs Cs O O Cs Cs O O Cs Cs O O Cs Cs O O Cs Cs O O Cs Cs O O Cs Cs O O Cs Cs O O Cs Cs O O Cs Cs O O Cs Cs O O Cs La Se O La La O O Se Se La O La O Se Se O O La La La O Se La O Se La La O O Se Se La O La O Se Se O O La La La O Se La O Se La La O O Se Se La O La O Se Se O O La La O La Se La Se O La La O O Se Se La O La O Se Se O O La La La O Se La O Se La La O O Se Se La O La O Se Se O O La La La O Se La O Se La La O O Se Se La O La O Se Se O O La La O La Se", "substrate_atoms": 80, "positions_from_the_learned_potential_A": [[-0.02, -8.26, 7.38], [-0.02, -5.18, 8.1], [2.12, -9.09, 9.21], [2.13, -6.08, 9.86], [2.14, -8.94, 12.32], [2.14, -5.93, 12.96], [2.14, -4.95, 14.1], [0.0, -6.86, 14.74], [-0.0, -9.72, 17.18], [0.0, -6.7, 17.81], [-0.0, -5.73, 18.96], [2.14, -7.63, 19.6], [-0.11, -5.58, 22.2], [2.13, -7.48, 22.64], [2.12, -6.48, 23.76], [0.04, -8.35, 24.76], [-2.16, -3.34, 7.38], [6.4, -10.1, 8.1], [-0.02, -4.17, 9.21], [-0.01, -1.16, 9.86], [-0.0, -4.02, 12.32], [0.0, -1.01, 12.96], [-0.0, -0.03, 14.1], [-2.14, -1.94, 14.74], [-2.14, -4.8, 17.18], [-2.14, -1.78, 17.81], [6.42, -10.64, 18.96], [0.0, -2.71, 19.6], [6.49, -10.58, 22.06], [0.01, -2.64, 22.7], [0.03, -1.57, 23.74], [-2.24, -3.1, 24.89], [4.26, -8.26, 7.38], [4.26, -5.18, 8.1], [6.4, -9.09, 9.21], [-0.01, -11.0, 9.86], [6.42, -8.94, 12.32], [0.0, -10.85, 12.96], [-0.0, -9.87, 14.1], [4.28, -6.86, 14.74], [4.28, -9.72, 17.18], [4.28, -6.7, 17.81], [4.28, -5.73, 18.96], [6.42, -7.63, 19.6], [4.15, -5.44, 22.13], [-0.03, -11.47, 23.7], [0.12, -11.46, 25.16], [4.24, -8.27, 24.57], [2.12, -3.34, 7.38], [-4.3, -5.18, 8.1], [-2.16, -9.09, 9.21], [-2.15, -6.08, 9.86], [-2.14, -8.94, 12.32], [-2.14, -5.93, 12.96], [-2.14, -4.95, 14.1], [-4.28, -6.86, 14.74], [2.14, -4.8, 17.18], [-4.28, -6.7, 17.81], [-4.28, -5.73, 18.96], [-2.14, -7.63, 19.6], [-4.19, -5.62, 22.11], [-2.2, -7.6, 22.81], [-2.2, -6.58, 23.9], [2.07, -3.36, 24.81], [2.12, -13.18, 7.38], [2.12, -10.1, 8.1], [-4.3, -4.17, 9.21], [4.27, -11.0, 9.86], [-4.28, -4.02, 12.32], [4.28, -10.85, 12.96], [4.28, -9.87, 14.1], [2.14, -11.77, 14.74], [2.14, -14.63, 17.18], [2.14, -11.62, 17.81], [2.14, -10.64, 18.96], [4.28, -12.55, 19.6], [2.16, -10.39, 22.11], [4.31, -12.34, 22.54], [4.28, -11.31, 23.62], [2.26, -13.42, 24.46], [-2.35, -5.58, 52.84], [0.74, -6.14, 53.1], [-1.46, -3.42, 52.91], [0.38, -8.64, 51.22], [-2.26, -2.43, 50.95], [-0.57, -10.71, 51.01], [-3.14, -4.59, 50.9], [-2.75, -8.16, 50.29], [3.13, -11.77, 50.16], [3.31, -8.99, 48.94], [0.91, -9.24, 48.89], [-2.43, -5.43, 48.78], [-4.89, -5.61, 48.81], [-2.72, -8.16, 47.65], [3.16, -11.85, 47.65], [-0.44, -10.83, 46.68], [-3.12, -4.68, 46.68], [0.37, -8.61, 46.61], [-2.31, -2.47, 46.61], [-2.38, -5.58, 44.57], [1.18, -9.6, 44.57], [0.85, -6.2, 44.57], [3.5, -9.27, 44.57], [-1.49, -3.45, 44.57], [3.53, -12.35, 44.57], [0.37, -8.61, 42.54], [-2.3, -2.47, 42.54], [-0.44, -10.83, 42.47], [-3.12, -4.68, 42.47], [-2.72, -8.16, 41.49], [3.17, -11.85, 41.49], [3.38, -9.04, 40.25], [0.96, -9.27, 40.25], [-2.51, -5.35, 40.25], [-4.93, -5.59, 40.25], [-2.72, -8.16, 39.02], [3.16, -11.85, 39.02], [-0.44, -10.83, 38.04], [-3.12, -4.68, 38.04], [0.37, -8.61, 37.97], [-2.31, -2.47, 37.97], [-2.38, -5.58, 35.94], [1.18, -9.6, 35.94], [0.85, -6.2, 35.93], [3.5, -9.27, 35.94], [-1.49, -3.45, 35.94], [3.53, -12.35, 35.93], [0.37, -8.61, 33.9], [-2.3, -2.47, 33.9], [-0.44, -10.83, 33.83], [-3.12, -4.68, 33.83], [-2.68, -8.18, 32.98], [3.17, -11.88, 32.9], [3.46, -9.12, 31.77], [0.99, -9.34, 31.72], [-2.55, -5.34, 31.59], [-4.95, -5.57, 31.63], [-2.73, -8.12, 30.4], [3.17, -11.88, 30.34], [-0.47, -10.74, 29.54], [-3.21, -4.58, 29.51], [0.41, -8.6, 29.57], [-2.27, -2.51, 29.35], [1.29, -9.48, 27.59], [3.6, -9.4, 27.9], [3.5, -12.36, 27.41], [0.86, -3.12, 52.84], [-2.47, -8.6, 53.1], [-4.67, -5.88, 52.91], [3.59, -6.18, 51.22], [-5.47, -4.89, 50.95], [2.65, -8.25, 51.01], [0.07, -2.13, 50.9], [0.46, -5.7, 50.29], [6.34, -9.31, 50.16], [0.1, -11.45, 48.94], [4.12, -6.78, 48.89], [0.78, -2.97, 48.78], [-1.68, -3.15, 48.81], [0.49, -5.7, 47.65], [6.38, -9.39, 47.65], [2.77, -8.37, 46.68], [0.09, -2.22, 46.68], [3.58, -6.16, 46.61], [-5.52, -4.93, 46.61], [0.83, -3.12, 44.57], [4.39, -7.14, 44.57], [-2.36, -8.66, 44.57], [0.29, -11.73, 44.57], [-4.7, -5.91, 44.57], [6.74, -9.89, 44.57], [3.58, -6.16, 42.54], [-5.51, -4.93, 42.54], [2.77, -8.37, 42.47], [0.09, -2.22, 42.47], [0.49, -5.71, 41.49], [6.38, -9.39, 41.49], [0.17, -11.5, 40.25], [4.17, -6.82, 40.25], [0.7, -2.89, 40.25], [-1.72, -3.13, 40.25], [0.49, -5.7, 39.02], [6.38, -9.39, 39.02], [2.77, -8.37, 38.04], [0.09, -2.22, 38.04], [3.58, -6.16, 37.97], [-5.52, -4.93, 37.97], [0.83, -3.12, 35.94], [4.39, -7.14, 35.94], [-2.36, -8.66, 35.93], [0.29, -11.73, 35.94], [-4.7, -5.91, 35.94], [6.74, -9.89, 35.93], [3.58, -6.16, 33.9], [-5.51, -4.93, 33.9], [2.77, -8.37, 33.83], [0.09, -2.22, 33.83], [0.59, -5.82, 32.54], [6.4, -9.44, 32.79], [0.23, -11.58, 31.69], [4.23, -6.85, 31.7], [0.67, -2.87, 31.58], [-1.73, -3.12, 31.63], [0.44, -5.57, 30.09], [6.36, -9.4, 30.2], [2.74, -8.29, 29.71], [0.01, -2.13, 29.49], [3.64, -6.14, 29.54], [-5.5, -4.96, 29.32], [4.34, -7.22, 27.59], [0.28, -11.68, 27.39], [6.68, -9.89, 27.27]], "relaxed_positions_A": [[-0.02, -8.26, 7.38], [-0.02, -5.18, 8.1], [2.12, -9.09, 9.21], [2.13, -6.08, 9.86], [2.14, -8.94, 12.32], [2.14, -5.93, 12.96], [2.14, -4.95, 14.1], [0.0, -6.86, 14.74], [0.0, -9.72, 17.18], [0.0, -6.7, 17.81], [0.0, -5.73, 18.96], [2.14, -7.63, 19.6], [-0.1, -5.58, 22.16], [2.15, -7.49, 22.66], [2.15, -6.46, 23.74], [0.05, -8.36, 24.7], [-2.16, -3.34, 7.38], [6.4, -10.1, 8.1], [-0.02, -4.17, 9.21], [-0.01, -1.16, 9.86], [0.0, -4.02, 12.32], [0.0, -1.01, 12.96], [0.0, -0.03, 14.1], [-2.14, -1.94, 14.74], [-2.14, -4.8, 17.18], [-2.14, -1.78, 17.81], [6.42, -10.64, 18.96], [0.0, -2.71, 19.6], [6.49, -10.57, 22.01], [-0.01, -2.65, 22.72], [0.03, -1.53, 23.69], [-2.24, -3.12, 24.78], [4.26, -8.26, 7.38], [4.26, -5.18, 8.1], [6.4, -9.09, 9.21], [-0.01, -11.0, 9.86], [6.42, -8.94, 12.32], [0.0, -10.85, 12.96], [0.0, -9.87, 14.1], [4.28, -6.86, 14.74], [4.28, -9.72, 17.18], [4.28, -6.7, 17.81], [4.28, -5.73, 18.96], [6.42, -7.63, 19.6], [4.17, -5.45, 22.1], [-0.03, -11.46, 23.72], [0.12, -11.51, 25.16], [4.24, -8.31, 24.51], [2.12, -3.34, 7.38], [-4.3, -5.18, 8.1], [-2.16, -9.09, 9.21], [-2.15, -6.08, 9.86], [-2.14, -8.94, 12.32], [-2.14, -5.93, 12.96], [-2.14, -4.95, 14.1], [-4.28, -6.86, 14.74], [2.14, -4.8, 17.18], [-4.28, -6.7, 17.81], [-4.28, -5.73, 18.96], [-2.14, -7.63, 19.6], [-4.18, -5.63, 22.08], [-2.18, -7.62, 22.84], [-2.19, -6.57, 23.89], [2.05, -3.39, 24.7], [2.12, -13.18, 7.38], [2.12, -10.1, 8.1], [-4.3, -4.17, 9.21], [4.27, -11.0, 9.86], [-4.28, -4.02, 12.32], [4.28, -10.85, 12.96], [4.28, -9.87, 14.1], [2.14, -11.77, 14.74], [2.14, -14.63, 17.18], [2.14, -11.62, 17.81], [2.14, -10.64, 18.96], [4.28, -12.55, 19.6], [2.14, -10.41, 22.08], [4.32, -12.33, 22.55], [4.28, -11.27, 23.59], [2.28, -13.43, 24.42], [-2.33, -5.62, 52.89], [0.77, -6.18, 53.16], [-1.44, -3.46, 52.96], [0.4, -8.68, 51.27], [-2.24, -2.47, 51.0], [-0.54, -10.75, 51.07], [-3.12, -4.63, 50.95], [-2.73, -8.2, 50.34], [3.15, -11.81, 50.21], [3.33, -9.03, 48.99], [0.93, -9.28, 48.94], [-2.41, -5.47, 48.83], [-4.87, -5.65, 48.86], [-2.7, -8.21, 47.7], [3.19, -11.89, 47.7], [-0.42, -10.87, 46.73], [-3.1, -4.72, 46.73], [0.39, -8.66, 46.66], [-2.28, -2.51, 46.66], [-2.36, -5.62, 44.62], [1.2, -9.64, 44.63], [0.88, -6.24, 44.62], [3.53, -9.31, 44.62], [-1.47, -3.49, 44.63], [3.55, -12.39, 44.62], [0.39, -8.66, 42.59], [-2.28, -2.51, 42.59], [-0.42, -10.87, 42.52], [-3.09, -4.72, 42.52], [-2.7, -8.21, 41.54], [3.19, -11.9, 41.54], [3.4, -9.08, 40.3], [0.98, -9.32, 40.31], [-2.49, -5.39, 40.3], [-4.91, -5.63, 40.31], [-2.7, -8.21, 39.07], [3.19, -11.89, 39.07], [-0.42, -10.87, 38.09], [-3.1, -4.72, 38.09], [0.39, -8.66, 38.03], [-2.28, -2.51, 38.03], [-2.36, -5.62, 35.99], [1.2, -9.64, 35.99], [0.88, -6.24, 35.99], [3.53, -9.31, 35.99], [-1.47, -3.49, 35.99], [3.55, -12.39, 35.99], [0.39, -8.66, 33.95], [-2.28, -2.51, 33.95], [-0.42, -10.87, 33.89], [-3.09, -4.72, 33.89], [-2.66, -8.25, 32.76], [3.18, -11.91, 32.91], [3.46, -9.15, 31.79], [1.0, -9.36, 31.75], [-2.56, -5.33, 31.59], [-4.96, -5.58, 31.66], [-2.77, -8.09, 30.29], [3.16, -11.89, 30.35], [-0.47, -10.75, 29.58], [-3.23, -4.59, 29.52], [0.42, -8.63, 29.6], [-2.29, -2.51, 29.35], [1.26, -9.48, 27.61], [3.58, -9.37, 27.86], [3.49, -12.37, 27.45], [0.88, -3.16, 52.89], [-2.44, -8.64, 53.16], [-4.65, -5.92, 52.96], [3.61, -6.22, 51.27], [-5.45, -4.93, 51.0], [2.67, -8.29, 51.07], [0.09, -2.17, 50.95], [0.48, -5.74, 50.34], [6.36, -9.35, 50.21], [0.12, -11.49, 48.99], [4.14, -6.82, 48.94], [0.8, -3.01, 48.83], [-1.66, -3.19, 48.86], [0.51, -5.75, 47.7], [6.4, -9.44, 47.7], [2.79, -8.41, 46.73], [0.11, -2.26, 46.73], [3.6, -6.2, 46.66], [-5.5, -4.97, 46.66], [0.85, -3.16, 44.62], [4.41, -7.18, 44.63], [-2.33, -8.7, 44.62], [0.31, -11.77, 44.62], [-4.68, -5.95, 44.63], [6.76, -9.93, 44.62], [3.6, -6.2, 42.59], [-5.49, -4.97, 42.59], [2.79, -8.41, 42.52], [0.12, -2.26, 42.52], [0.51, -5.75, 41.54], [6.4, -9.44, 41.54], [0.19, -11.54, 40.3], [4.19, -6.86, 40.31], [0.72, -2.93, 40.3], [-1.7, -3.17, 40.31], [0.51, -5.75, 39.07], [6.4, -9.44, 39.07], [2.79, -8.41, 38.09], [0.11, -2.26, 38.09], [3.6, -6.2, 38.03], [-5.5, -4.97, 38.03], [0.85, -3.16, 35.99], [4.41, -7.18, 35.99], [-2.33, -8.7, 35.99], [0.31, -11.77, 35.99], [-4.68, -5.95, 35.99], [6.76, -9.93, 35.99], [3.6, -6.2, 33.95], [-5.49, -4.97, 33.95], [2.79, -8.41, 33.89], [0.12, -2.26, 33.89], [0.57, -5.82, 32.62], [6.4, -9.47, 32.83], [0.23, -11.6, 31.72], [4.24, -6.88, 31.75], [0.65, -2.87, 31.59], [-1.75, -3.12, 31.66], [0.42, -5.59, 30.17], [6.34, -9.41, 30.25], [2.75, -8.31, 29.72], [-0.01, -2.13, 29.5], [3.65, -6.18, 29.58], [-5.52, -4.96, 29.34], [4.33, -7.2, 27.62], [0.27, -11.67, 27.37], [6.68, -9.9, 27.35]], "largest_force_eV_per_A": 0.035}, "notes_on_the_results": {"warnings": ["La₄O₄Se₃'s bare levels, and so the dipole, are those of its partly filled plane, and may be far from a real surface's. So may the line-up, where the crystals hardly bond.", "The joined cell has rearranged, moving an atom of O in CsO by 1.4 Å, and another search could end elsewhere."]}, "run_times": ["structure search with the learned potential PET-MAD and D3 (212 atoms): 456 s on 16 vCPUs (AMD EPYC).", "r²SCAN+rVV10 potentials and edges of a bulk crystal in our DFT code, 2 runs (4 to 11 atoms): 9 to 12 s each on 16 vCPUs (AMD EPYC).", "HSE06 band edges of a bulk crystal in our DFT code, 2 runs (4 to 11 atoms): 8 to 18 s each on 16 vCPUs (AMD EPYC).", "r²SCAN+rVV10 relaxation of a slab in our DFT code, 3 runs (80 to 212 atoms): 255 to 1,125 s each on 16 vCPUs (AMD EPYC, Intel Xeon).", "r²SCAN+rVV10 single point of a slab in our DFT code, 3 runs (80 to 212 atoms): 44 to 1,197 s each on 16 vCPUs (AMD EPYC, Intel Xeon)."]}